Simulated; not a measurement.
{"material": "Cm B₄C(010) on P4/nmm BaHCl(001)", "family": "junctions of semiconductors and insulators", "design": {"substrate": "BaHCl", "film": "B4C", "fit": 1}, "method": "One abrupt interface between two stoichiometric slabs in vacuum, at 0 K, with the film strained to the substrate. Indices are on the axes of each space group's standard setting. Each crystal was relaxed beforehand in r²SCAN+rVV10 in VASP. The learned potential PET-MAD ranked its faces and endings, and with D3 chose the arrangement, and but for magnetic metals and some other magnets set the film's thinning and inner displacements and each slab's far face, which DFT holds as they are. r²SCAN+rVV10 in our DFT code (PAW, 480 eV, dipole correction) relaxed up to 6 Å on each side of the interface, and the same atoms of each slab alone, for up to three pairs of endings. The values are those of the pair with the highest work of separation less the cost of its two cuts, which is the potential's less what the bare slabs gain in DFT. Band edges are those of the unstrained bulk crystals in HSE06, plus any spin–orbit shift from r²SCAN in VASP, lined up by the atoms' potentials in each slab's middle, and followed to the interface along any field there.", "check_against_measurements": {"summary": "The valence offsets were compared with published measurements on 103 pairs, whatever face was measured, and the conduction offsets on 40, many of them derived from measured gaps. They were 0.91 and 0.93 eV off (root mean square). Half of the valence offsets were within 0.38 eV, but 19 missed by over 1 eV, and the worst by 3.9 eV. Sorted afterwards, those with a face that is said to be made neutral by a partly filled plane, or with a warning of a field, did no better than predicting no change, and those with a gap of over 6 eV were about 1.2 eV off. The work and the dipole are unchecked. About a fifth of the library was added after this comparison: most of its magnets, ordered alloys and semimetals, every crystal of over 24 atoms, and those with Pr, Nd or a noble gas.", "properties": {"valence offset": {"bar": "missed, with a mean error in a change of 0.92 eV, against a bar of 0.35 and 1.76 for predicting no change", "least_change_taken_as_resolved": "0.95 eV"}, "conduction offset": {"bar": "missed, with a mean error in a change of 0.70 eV, against a bar of 0.35 and 1.42 for predicting no change", "least_change_taken_as_resolved": "0.95 eV"}}}, "warnings": ["B₄C is a small ordered cell, which stands for a crystal whose mixed atoms are usually disordered. Its gap and band edges may differ from a random one's by a few tenths of an eV.", "Real boron carbide's gap is much narrower than any ordered cell's.", "Nothing tests how far the two crystals would react in time, or whether this interface could be grown. Other faces, endings or oxygen contents can give very different values."], "caution": "Some of these results are doubtful; see the notes after them.", "substrate": {"formula": "BaHCl", "space_group": "P4/nmm", "lattice_lengths_A": [4.369, 4.369, 7.188], "face": "(001)", "cells_in_the_ending": 1, "outer_planes_before_relaxing": "Cl, Ba at 1.0 Å, H₂ at 2.5 Å", "on_the_relaxed_bare_face": "each element's outermost atom lies at a depth of 0.0 Å for Cl, 1.0 Å for Ba and 2.5 Å for H", "hse06_gap_eV": 4.43, "r2scan_rvv10_gap_without_spin_orbit_coupling_eV": 3.65, "spin_orbit_coupling_included": true, "bare_ionisation_energy_eV": 6.4, "bare_electron_affinity_eV": 1.97}, "film": {"formula": "B4C", "space_group": "Cm", "lattice_lengths_A": [8.747, 5.592, 5.041], "face": "(010)", "cells_in_the_ending": 1, "outer_planes_before_relaxing": "B, B₂ at 0.5 Å, B at 1.0 Å, B₄C₃ at 1.9 Å (the cut goes through a plane of B₂, and leaves it partly filled, with B)", "on_the_relaxed_bare_face": "each element's outermost atom lies at a depth of 0.0 Å for B and 1.4 Å for C", "note": "The lattice lengths are the unstrained crystal's, and the bare levels the strained film's.", "hse06_gap_eV": 3.78, "r2scan_rvv10_gap_without_spin_orbit_coupling_eV": 3.19, "spin_orbit_coupling_included": false, "bare_ionisation_energy_eV": 6.03, "bare_electron_affinity_eV": 2.24}, "fit": "2 cells of B₄C(010) on 4 of BaHCl(001), with [100] along [100], in 76.4 Å² and 252 atoms; the film is strained by +2.2% and −3.3% in the plane and −0.1% along its normal", "values": {"valence_offset_eV": 0.54, "conduction_offset_eV": -0.11, "work_of_separation_J_per_m2": 0.27, "shortest_distance_across_A": 2.52, "interface_dipole_eV": 0.17, "alignment": "between types I and II, as the two conduction edges are nearly level"}, "standard_errors": {}, "definitions": {"valence_offset_eV": "The film's valence edge less the substrate's.", "conduction_offset_eV": "The film's conduction edge less the substrate's.", "work_of_separation_J_per_m2": "The energy to part the interface into two relaxed slabs, with the film still strained.", "shortest_distance_across_A": "The shortest distance between an atom of the substrate and one of the film.", "interface_dipole_eV": "How far joining raises the film's levels against the substrate's, from where a common vacuum level puts them."}, "search": ["the learned potential PET-MAD, with D3's dispersion, relaxed 32 placings of 2 pairs of endings, and has a work of separation of 0.46 J/m² for this one", "BaHCl ends, before relaxing and in one cell of its face, in Cl, Ba at 1.0 Å, H₂ at 2.5 Å", "B₄C ends, before relaxing and in one cell of its face, in B, B₂ at 0.5 Å, B at 1.0 Å, B₄C₃ at 1.9 Å (the cut goes through a plane of B₂, and leaves it partly filled, with B)"], "other_endings": ["in the same DFT with B₄C ending in B₂, B₂ at 0.5 Å, B₄C₃ at 1.4 Å, B₂ at 2.3 Å, which ranks 0.06 J/m² behind: valence offset +1.35 eV, conduction offset +0.70 eV, dipole +0.96 eV and work of separation 0.58 J/m², with a bare ionisation energy of 6.01 eV for B₄C and B–Cl nearest across (its joined cell's furthest atom, of Cl, moved 0.43 Å; less sure, for next to no gap in the joined cell and states deep in a bare slab's gap)"], "bonding": "shortest distance across 2.52 Å (B–Cl, the film's atom first); contacts within 1.17 times their covalent radii and 0.7 Å of both atoms' shortest: B–Ba 2.6 per nm² at 3.20–3.39 Å", "structure": {"cell_A": [[-8.738, 0.0, 0.0], [-4.369, -8.738, 0.0], [0.0, 0.0, 51.84]], "symbols": "Cl Ba H H Ba Cl Cl Ba H H Ba Cl Cl Ba H H Ba Cl Cl Ba H H Ba Cl Cl Ba H H Ba Cl Cl Ba H H Ba Cl Cl Ba H H Ba Cl Cl Ba H H Ba Cl Cl Ba H H Ba Cl Cl Ba H H Ba Cl Cl Ba H H Ba Cl Cl Ba H H Ba Cl B B B B B B B B C C C B B B B B B B B B B B B C C C B B B B B B B B B B B B C C C B B B B B B B B B B B B C C C B B B B B B B B B B B B C C C B B B B B B B B B B B B C C C B B B B B B B B B B B B C C C B B B B B B B B B B B B C C C B B B B B B B B B B B B C C C B B B B B B B B B B B B C C C B B B B B B B B B B B B C C C B B B B B B B B B B B B C C C B B B B", "substrate_atoms": 72, "positions_from_the_learned_potential_A": [[-6.55, -4.37, 6.75], [-8.74, -2.18, 7.79], [-8.74, -4.37, 9.28], [-6.56, -2.19, 9.28], [-6.56, -4.37, 10.77], [-8.74, -2.18, 11.76], [-6.55, -4.37, 13.96], [-8.74, -2.18, 14.96], [-8.74, -4.37, 16.46], [-6.55, -2.18, 16.46], [-6.55, -4.37, 17.95], [-8.74, -2.18, 18.95], [-6.55, -4.37, 21.15], [-8.74, -2.16, 22.23], [-8.73, -4.36, 23.6], [-6.57, -2.18, 23.64], [-6.59, -4.38, 25.16], [-8.7, -2.14, 25.96], [-2.18, -4.37, 6.75], [-4.37, -2.18, 7.79], [-4.37, -4.37, 9.28], [-2.19, -2.19, 9.28], [-2.19, -4.37, 10.77], [-4.37, -2.18, 11.76], [-2.18, -4.37, 13.96], [-4.37, -2.18, 14.96], [-4.37, -4.37, 16.46], [-2.18, -2.18, 16.46], [-2.18, -4.37, 17.95], [-4.37, -2.18, 18.95], [-2.18, -4.37, 21.15], [-4.38, -2.19, 22.24], [-4.41, -4.42, 23.61], [-2.19, -2.17, 23.64], [-2.2, -4.38, 25.14], [-4.42, -2.34, 25.88], [-6.55, -8.74, 6.75], [-8.74, -6.55, 7.79], [-4.37, -0.0, 9.28], [-6.56, -6.56, 9.28], [-6.56, -8.74, 10.77], [-8.74, -6.55, 11.76], [-2.18, 0.0, 13.96], [-8.74, -6.55, 14.96], [-4.37, 0.0, 16.46], [-6.55, -6.55, 16.46], [-2.18, 0.0, 17.95], [-8.74, -6.55, 18.95], [-2.18, 0.0, 21.15], [-8.74, -6.56, 22.23], [-4.37, -0.01, 23.67], [-6.55, -6.58, 23.64], [-2.19, -0.02, 25.25], [-8.74, -6.48, 25.89], [-10.92, -8.74, 6.75], [-4.37, -6.55, 7.79], [-8.74, -0.0, 9.28], [-10.93, -6.56, 9.28], [-10.93, -8.74, 10.77], [-4.37, -6.55, 11.76], [-6.55, 0.0, 13.96], [-4.37, -6.55, 14.96], [0.0, 0.0, 16.46], [-10.92, -6.55, 16.46], [-6.55, 0.0, 17.95], [-4.37, -6.55, 18.95], [-6.55, 0.0, 21.15], [-4.38, -6.58, 22.21], [-13.1, -8.72, 23.68], [-10.94, -6.59, 23.64], [-10.89, -8.73, 25.26], [-4.4, -6.57, 26.1], [-5.93, -4.33, 45.09], [-7.43, -4.72, 44.85], [-4.65, -7.55, 44.43], [-11.1, -8.1, 44.35], [-8.87, -6.89, 43.57], [-4.6, -0.96, 43.48], [-6.31, -0.83, 43.53], [-6.4, -5.74, 43.99], [-10.5, -6.81, 43.61], [-5.14, -6.46, 43.56], [-7.91, -5.65, 43.72], [-11.22, -8.18, 42.59], [-8.32, -8.29, 42.67], [-5.34, -7.38, 42.23], [-7.69, -4.81, 42.27], [-5.47, -0.36, 42.08], [-9.73, -7.38, 42.1], [-6.13, -3.96, 41.7], [-6.88, -8.19, 41.73], [-6.64, -2.52, 40.8], [-6.79, -5.4, 40.83], [-8.55, -5.27, 40.81], [-10.9, -6.04, 40.79], [-6.15, -6.85, 40.82], [-9.55, -6.5, 40.77], [-5.71, -1.26, 40.78], [-6.87, -8.19, 39.91], [-6.12, -3.96, 39.9], [-9.7, -7.39, 39.45], [-5.49, -0.41, 39.44], [-7.68, -4.78, 39.38], [-5.33, -7.39, 39.37], [-8.3, -8.33, 38.93], [-11.24, -8.19, 38.92], [-8.81, -6.9, 38.01], [-4.61, -1.02, 38.01], [-6.38, -0.9, 38.01], [-6.54, -6.03, 38.01], [-10.51, -6.84, 38.01], [-5.21, -6.53, 38.01], [-7.9, -5.61, 38.01], [-11.24, -8.19, 37.11], [-8.3, -8.33, 37.1], [-5.33, -7.39, 36.66], [-7.67, -4.78, 36.65], [-5.49, -0.41, 36.59], [-9.7, -7.39, 36.58], [-6.12, -3.96, 36.13], [-6.87, -8.19, 36.12], [-6.63, -2.53, 35.22], [-6.8, -5.39, 35.22], [-8.57, -5.27, 35.22], [-10.91, -6.03, 35.22], [-6.14, -6.84, 35.22], [-9.58, -6.53, 35.22], [-5.71, -1.24, 35.22], [-6.87, -8.19, 34.32], [-6.12, -3.96, 34.31], [-9.7, -7.39, 33.86], [-5.49, -0.41, 33.86], [-7.68, -4.78, 33.79], [-5.33, -7.39, 33.78], [-8.3, -8.33, 33.34], [-11.24, -8.19, 33.33], [-8.83, -6.9, 32.44], [-4.6, -1.03, 32.41], [-6.37, -0.9, 32.42], [-6.53, -6.03, 32.46], [-10.52, -6.85, 32.42], [-5.19, -6.5, 32.46], [-7.9, -5.63, 32.46], [-11.25, -8.19, 31.5], [-8.31, -8.33, 31.52], [-5.35, -7.37, 31.13], [-7.66, -4.73, 31.16], [-5.5, -0.44, 30.96], [-9.71, -7.38, 31.01], [-6.14, -3.93, 30.57], [-6.86, -8.17, 30.63], [-6.69, -2.53, 29.67], [-6.78, -5.33, 29.75], [-8.49, -5.2, 29.7], [-10.77, -5.75, 29.25], [-6.12, -6.81, 29.63], [-9.51, -6.45, 29.69], [-5.72, -1.3, 29.51], [-6.69, -8.1, 28.87], [-9.04, -7.54, 28.81], [-5.24, -0.34, 28.4], [-8.09, -8.68, 28.18], [-12.48, -8.7, 45.09], [-0.87, -0.35, 44.85], [-6.84, -3.18, 44.43], [-4.54, -3.73, 44.35], [-2.32, -2.52, 43.57], [-11.15, -5.33, 43.48], [-4.13, -5.2, 43.53], [-8.58, -1.38, 43.99], [-3.94, -2.44, 43.61], [-7.32, -2.09, 43.56], [-1.35, -1.28, 43.72], [-4.67, -3.81, 42.59], [-10.5, -3.92, 42.67], [-7.53, -3.01, 42.23], [-1.13, -0.44, 42.27], [-3.29, -4.73, 42.08], [-3.17, -3.01, 42.1], [-12.68, -8.33, 41.7], [-9.07, -3.82, 41.73], [-4.46, -6.89, 40.8], [-8.97, -1.03, 40.83], [-2.0, -0.9, 40.81], [-4.35, -1.67, 40.79], [-8.34, -2.48, 40.82], [-3.0, -2.13, 40.77], [-3.53, -5.63, 40.78], [-9.06, -3.82, 39.91], [-12.67, -8.33, 39.9], [-3.15, -3.02, 39.45], [-3.31, -4.78, 39.44], [-1.12, -0.41, 39.38], [-7.52, -3.02, 39.37], [-10.49, -3.96, 38.93], [-4.69, -3.82, 38.92], [-2.26, -2.53, 38.01], [-11.17, -5.39, 38.01], [-4.2, -5.27, 38.01], [-8.72, -1.66, 38.01], [-3.96, -2.47, 38.01], [-7.39, -2.16, 38.01], [-1.34, -1.24, 38.01], [-4.69, -3.82, 37.11], [-10.49, -3.96, 37.1], [-7.52, -3.02, 36.66], [-1.12, -0.41, 36.65], [-3.31, -4.78, 36.59], [-3.15, -3.02, 36.58], [-12.67, -8.33, 36.13], [-9.06, -3.82, 36.12], [-4.45, -6.9, 35.22], [-8.98, -1.02, 35.22], [-2.01, -0.9, 35.22], [-4.36, -1.66, 35.22], [-8.33, -2.47, 35.22], [-3.02, -2.16, 35.22], [-3.53, -5.61, 35.22], [-9.06, -3.82, 34.32], [-12.67, -8.33, 34.31], [-3.15, -3.02, 33.86], [-3.31, -4.78, 33.86], [-1.12, -0.41, 33.79], [-7.52, -3.02, 33.78], [-10.49, -3.96, 33.34], [-4.69, -3.82, 33.33], [-2.27, -2.52, 32.44], [-11.16, -5.4, 32.41], [-4.18, -5.27, 32.42], [-8.71, -1.66, 32.45], [-3.97, -2.48, 32.42], [-7.37, -2.13, 32.46], [-1.34, -1.25, 32.46], [-4.7, -3.82, 31.5], [-10.49, -3.96, 31.53], [-7.54, -3.01, 31.13], [-1.1, -0.36, 31.16], [-3.32, -4.81, 30.96], [-3.16, -3.01, 31.01], [-12.69, -8.29, 30.56], [-9.04, -3.8, 30.64], [-4.5, -6.9, 29.67], [-8.96, -0.95, 29.75], [-1.94, -0.83, 29.71], [-4.21, -1.38, 29.24], [-8.31, -2.44, 29.63], [-2.95, -2.09, 29.68], [-3.55, -5.65, 29.51], [-8.89, -3.73, 28.87], [-2.45, -3.19, 28.83], [-3.05, -4.72, 28.39], [-10.27, -4.34, 28.17]], "relaxed_positions_A": [[-6.55, -4.37, 6.75], [-8.74, -2.18, 7.79], [-8.74, -4.37, 9.28], [-6.56, -2.19, 9.28], [-6.56, -4.37, 10.77], [-8.74, -2.18, 11.76], [-6.55, -4.37, 13.96], [-8.74, -2.18, 14.96], [-8.74, -4.37, 16.46], [-6.55, -2.18, 16.46], [-6.55, -4.37, 17.95], [-8.74, -2.18, 18.95], [-6.55, -4.37, 21.15], [-8.73, -2.18, 22.16], [-8.71, -4.42, 23.62], [-6.56, -2.18, 23.62], [-6.55, -4.38, 25.12], [-8.69, -2.15, 26.01], [-2.18, -4.37, 6.75], [-4.37, -2.18, 7.79], [-4.37, -4.37, 9.28], [-2.19, -2.19, 9.28], [-2.19, -4.37, 10.77], [-4.37, -2.18, 11.76], [-2.18, -4.37, 13.96], [-4.37, -2.18, 14.96], [-4.37, -4.37, 16.46], [-2.18, -2.18, 16.46], [-2.18, -4.37, 17.95], [-4.37, -2.18, 18.95], [-2.18, -4.37, 21.15], [-4.37, -2.18, 22.17], [-4.4, -4.42, 23.57], [-2.17, -2.15, 23.61], [-2.19, -4.37, 25.02], [-4.39, -2.33, 25.9], [-6.55, -8.74, 6.75], [-8.74, -6.55, 7.79], [-4.37, -0.0, 9.28], [-6.56, -6.56, 9.28], [-6.56, -8.74, 10.77], [-8.74, -6.55, 11.76], [-2.18, 0.0, 13.96], [-8.74, -6.55, 14.96], [-4.37, 0.0, 16.46], [-6.55, -6.55, 16.46], [-2.18, 0.0, 17.95], [-8.74, -6.55, 18.95], [-2.18, 0.0, 21.15], [-8.73, -6.57, 22.11], [-4.36, 0.04, 23.68], [-6.58, -6.58, 23.67], [-2.17, -0.02, 25.18], [-8.75, -6.42, 26.32], [-10.92, -8.74, 6.75], [-4.37, -6.55, 7.79], [-8.74, -0.0, 9.28], [-10.93, -6.56, 9.28], [-10.93, -8.74, 10.77], [-4.37, -6.55, 11.76], [-6.55, 0.0, 13.96], [-4.37, -6.55, 14.96], [0.0, 0.0, 16.46], [-10.92, -6.55, 16.46], [-6.55, 0.0, 17.95], [-4.37, -6.55, 18.95], [-6.55, 0.0, 21.15], [-4.38, -6.58, 22.14], [-13.1, -8.72, 23.65], [-10.89, -6.6, 23.63], [-10.91, -8.74, 25.16], [-4.36, -6.56, 26.16], [-5.94, -4.3, 45.11], [-7.44, -4.69, 44.87], [-4.67, -7.52, 44.45], [-11.11, -8.07, 44.38], [-8.88, -6.86, 43.59], [-4.61, -0.93, 43.51], [-6.32, -0.8, 43.55], [-6.41, -5.71, 44.02], [-10.51, -6.78, 43.63], [-5.15, -6.43, 43.58], [-7.92, -5.62, 43.74], [-11.24, -8.15, 42.62], [-8.33, -8.26, 42.69], [-5.36, -7.35, 42.25], [-7.7, -4.78, 42.29], [-5.49, -0.33, 42.1], [-9.74, -7.35, 42.13], [-6.14, -3.93, 41.73], [-6.89, -8.16, 41.75], [-6.66, -2.49, 40.82], [-6.8, -5.37, 40.85], [-8.56, -5.24, 40.83], [-10.91, -6.01, 40.81], [-6.17, -6.82, 40.84], [-9.57, -6.47, 40.8], [-5.72, -1.23, 40.8], [-6.89, -8.16, 39.93], [-6.13, -3.93, 39.92], [-9.72, -7.36, 39.47], [-5.5, -0.38, 39.47], [-7.69, -4.75, 39.4], [-5.35, -7.36, 39.39], [-8.31, -8.3, 38.95], [-11.26, -8.16, 38.94], [-8.83, -6.87, 38.04], [-4.63, -0.99, 38.04], [-6.39, -0.87, 38.04], [-6.55, -6.0, 38.03], [-10.53, -6.81, 38.04], [-5.22, -6.5, 38.04], [-7.91, -5.58, 38.04], [-11.26, -8.16, 37.14], [-8.31, -8.3, 37.13], [-5.35, -7.36, 36.68], [-7.69, -4.75, 36.67], [-5.5, -0.38, 36.61], [-9.71, -7.36, 36.6], [-6.13, -3.93, 36.16], [-6.89, -8.16, 36.15], [-6.64, -2.5, 35.24], [-6.81, -5.36, 35.24], [-8.58, -5.24, 35.24], [-10.92, -6.0, 35.24], [-6.16, -6.81, 35.24], [-9.59, -6.5, 35.24], [-5.73, -1.21, 35.24], [-6.89, -8.16, 34.34], [-6.13, -3.93, 34.33], [-9.72, -7.36, 33.89], [-5.5, -0.38, 33.88], [-7.69, -4.75, 33.82], [-5.35, -7.36, 33.81], [-8.31, -8.3, 33.36], [-11.26, -8.16, 33.35], [-8.85, -6.88, 32.45], [-4.61, -1.0, 32.44], [-6.37, -0.87, 32.44], [-6.56, -5.97, 32.47], [-10.55, -6.84, 32.43], [-5.21, -6.45, 32.49], [-7.93, -5.6, 32.47], [-11.25, -8.16, 31.52], [-8.33, -8.31, 31.55], [-5.35, -7.35, 31.18], [-7.68, -4.7, 31.17], [-5.49, -0.42, 30.99], [-9.72, -7.36, 30.99], [-6.15, -3.9, 30.62], [-6.87, -8.14, 30.69], [-6.71, -2.5, 29.7], [-6.79, -5.28, 29.77], [-8.51, -5.14, 29.7], [-10.76, -5.77, 29.14], [-6.14, -6.75, 29.68], [-9.51, -6.47, 29.63], [-5.71, -1.29, 29.53], [-6.75, -8.01, 28.93], [-8.93, -7.43, 28.62], [-5.2, -0.32, 28.44], [-8.07, -8.74, 28.2], [-12.49, -8.67, 45.11], [-0.89, -0.32, 44.87], [-6.85, -3.15, 44.45], [-4.56, -3.7, 44.38], [-2.33, -2.49, 43.59], [-11.16, -5.3, 43.51], [-4.14, -5.17, 43.55], [-8.59, -1.35, 44.02], [-3.96, -2.41, 43.63], [-7.34, -2.06, 43.58], [-1.37, -1.25, 43.74], [-4.68, -3.78, 42.62], [-10.52, -3.89, 42.69], [-7.54, -2.98, 42.25], [-1.15, -0.41, 42.29], [-3.3, -4.7, 42.1], [-3.19, -2.98, 42.13], [-12.69, -8.3, 41.73], [-9.08, -3.79, 41.75], [-4.47, -6.86, 40.82], [-8.98, -1.0, 40.85], [-2.01, -0.87, 40.83], [-4.36, -1.64, 40.81], [-8.35, -2.45, 40.84], [-3.01, -2.1, 40.8], [-3.54, -5.6, 40.8], [-9.07, -3.79, 39.93], [-12.68, -8.3, 39.92], [-3.16, -2.99, 39.47], [-3.32, -4.75, 39.47], [-1.14, -0.38, 39.4], [-7.53, -2.99, 39.39], [-10.5, -3.93, 38.95], [-4.7, -3.79, 38.94], [-2.27, -2.5, 38.04], [-11.18, -5.36, 38.04], [-4.21, -5.24, 38.04], [-8.74, -1.63, 38.03], [-3.97, -2.44, 38.04], [-7.4, -2.13, 38.04], [-1.36, -1.21, 38.04], [-4.7, -3.79, 37.14], [-10.5, -3.93, 37.13], [-7.53, -2.99, 36.68], [-1.13, -0.38, 36.67], [-3.32, -4.75, 36.61], [-3.16, -2.99, 36.6], [-12.68, -8.3, 36.16], [-9.07, -3.79, 36.15], [-4.46, -6.87, 35.24], [-8.99, -0.99, 35.24], [-2.03, -0.87, 35.24], [-4.37, -1.63, 35.24], [-8.34, -2.44, 35.24], [-3.03, -2.13, 35.24], [-3.54, -5.58, 35.24], [-9.07, -3.79, 34.34], [-12.68, -8.3, 34.33], [-3.16, -2.99, 33.89], [-3.32, -4.75, 33.88], [-1.14, -0.38, 33.82], [-7.53, -2.99, 33.81], [-10.5, -3.93, 33.36], [-4.7, -3.79, 33.35], [-2.29, -2.51, 32.45], [-11.17, -5.37, 32.44], [-4.19, -5.23, 32.45], [-8.74, -1.59, 32.47], [-4.0, -2.47, 32.44], [-7.4, -2.08, 32.49], [-1.37, -1.23, 32.47], [-4.7, -3.79, 31.53], [-10.52, -3.94, 31.56], [-7.54, -2.98, 31.18], [-1.13, -0.32, 31.18], [-3.32, -4.78, 30.99], [-3.18, -2.99, 31.01], [-12.7, -8.27, 30.62], [-9.06, -3.78, 30.7], [-4.51, -6.87, 29.71], [-8.97, -0.9, 29.77], [-1.95, -0.77, 29.72], [-4.21, -1.42, 29.16], [-8.34, -2.38, 29.69], [-2.95, -2.09, 29.67], [-3.54, -5.64, 29.55], [-8.99, -3.64, 28.95], [-2.37, -3.14, 28.79], [-3.05, -4.69, 28.44], [-10.31, -4.35, 28.15]], "largest_force_eV_per_A": 0.11}, "notes_on_the_results": {"warnings": ["Alone, the slab of B₄C has states deep in its gap, as a face that isn't fully reconstructed does. Its bare levels, the dipole and the work may therefore be far from a real surface's, and so may the line-up where the crystals hardly bond."]}, "run_times": ["structure search with the learned potential PET-MAD and D3 (252 atoms): 829 s on 16 vCPUs (AMD EPYC).", "r²SCAN+rVV10 potentials and edges of a bulk crystal in our DFT code, 2 runs (6 to 15 atoms): 5 s each on 16 vCPUs (AMD EPYC).", "HSE06 band edges of a bulk crystal in our DFT code, 2 runs (6 to 15 atoms): 6 s each on 16 vCPUs (AMD EPYC).", "r²SCAN+rVV10 relaxation of a slab in our DFT code, 5 runs (72 to 252 atoms): 28 to 966 s each on 16 vCPUs (Intel Xeon).", "r²SCAN+rVV10 single point of a slab in our DFT code, 5 runs (72 to 252 atoms): 89 to 401 s each on 16 vCPUs (Intel Xeon)."]}